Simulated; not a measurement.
{"material": "Fm-3m HfB₁₂(100) on P-3m1 GeSb₄Te₇(0001)", "family": "metals on semiconductors and insulators", "design": {"substrate": "GeSb4Te7", "film": "HfB12", "fit": 1}, "method": "Our DFT code. r²SCAN+rVV10 with PAW at 480 eV and a dipole correction, on two stoichiometric slabs that meet at one interface, in vacuum. A metal's slab is about 12 Å thick, and another's about 18 to 22 Å, or less in the densest crystals. The learned potential PET-MAD, with D3, thins the strained film, relaxes each slab's far face, and searches the placings of a few stored endings. It moves a magnetic metal, and some other magnets, only as a whole, and those thin as a usual metal does. For up to three pairs of endings, DFT then relaxes up to 6 Å on each side of the interface, with the rest of the film rigid, and the same atoms of each slab alone. The values are those of the pair with the highest work of separation less the cost of its two cuts, which is the potential's less what the bare slabs gain in DFT. Band edges are the unstrained bulk crystals' in HSE06, plus spin–orbit shifts from r²SCAN in VASP where an element is as heavy as Cu (in a magnet, only with Se, Br, Te or I). They are lined up by the atoms' potentials in each slab's middle, and followed to the interface along any field there. Where a metal's carriers enter r²SCAN's own bands, they are read just behind the relaxed atoms. The crystals were relaxed once beforehand in VASP's r²SCAN+rVV10, and PET-MAD ranked their faces.", "check_against_measurements": {"summary": "The barriers were compared with published measurements on 249 pairs, whatever face was measured and with a pair's two barriers related by its measured gap, and were 0.45 eV off for electrons and 0.53 for holes (root mean square), with the largest misses on wide gaps. Their differences between two substrates under one metal beat predicting none, though for electrons only narrowly without the gaps of over 5 eV, but those between two metals on one substrate didn't: they were 0.44 eV off against 0.38, though 70% of those measured at 0.2 eV or more had the right sign. The works were compared with those of 62 pairs, mostly from liquid drops on ceramics or glass and then raised by 28% (the median by which the solid metals' calculated surface energies exceed their liquids' measured surface tensions), and were 0.76 J/m² too high on average, most of all on nitrides, SiC and diamond, and their differences were worse than predicting none (1.04 against 0.54 J/m²). The dipole is unchecked. Where two metals' barriers were calculated to differ by 0.65 eV or more, the measured difference was typically a third of that, so a ranking of metals is the calculation's, and may not hold in real contacts. The 25 electron barriers that were calculated at 0.6 eV or less, with 1.5 eV or more for holes, were 0.5 eV too low on average. About a fifth of the library was added after this comparison: most of its magnets, ordered alloys and semimetals, every crystal of over 24 atoms, and those with Pr, Nd or a noble gas. Eleven electron barriers with those metals, seven of them Cr's, were then 0.77 eV off, or 0.43 without Cr on BN, which was 2.2 eV too low. Three more were stopped unfinished.", "properties": {"electron barrier": {"bar": "missed, with an error in a change of substrate of 0.63 eV, against a bar of 0.40 and 1.31 for predicting no change", "least_change_taken_as_resolved": "0.65 eV"}, "hole barrier": {"bar": "missed, with an error in a change of substrate of 0.80 eV, against a bar of 0.40 and 1.71 for predicting no change", "least_change_taken_as_resolved": "0.8 eV"}}, "failed": {"a barrier's change between two metals on one substrate": "an error of 0.44 eV, against a bar of 0.40 and 0.38 for predicting no change", "work of separation": "an error in a change of 1.04 J/m², against a bar of 0.45 and 0.54 for predicting no change"}}, "known_limit": "Against measurements of liquid metals on crystals with a gap, this method's works of separation did worse than predicting no change. They are those of ideal, clean faces, and can be many times the measured ones, above all on diamond, SiC and nitrides.", "no_result": "The band edges of bulk GeSb₄Te₇ couldn't be calculated, so no DFT was run on the interface. The electrons did not reach self-consistency.", "run_times": ["r²SCAN+rVV10 potentials and edges of a bulk crystal in our DFT code (12 atoms): 17 s on 16 vCPUs (AMD EPYC).", "HSE06 band edges of a bulk crystal in our DFT code (12 atoms): 36 s on 16 vCPUs (AMD EPYC).", "a step, with no result: 393 s on 16 vCPUs (AMD EPYC).", "structure search with the learned potential PET-MAD and D3 (177 atoms): 542 s on 16 vCPUs (AMD EPYC)."]}